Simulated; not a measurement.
{"formula": "FrF4", "space_group": "P2_1/c", "property": "orbital make-up of the electronic states", "method": {"name": "r²SCAN, with Löwdin's projections of the states", "program": "our DFT code", "known_error": "In our tests on 61 crystals, our DFT code and VASP agreed within 0.05 eV on a centre and 1 point on a share nine times in ten, but another choice of orbitals often changes a share by 10 to 60% of itself, and typically moves a centre by 0.1 eV, or by 0.3 for an early metal's d and 0.7 for a metal's p."}, "notes": ["Our DFT code projects the states on free atoms' orbitals, made orthogonal by Löwdin's method, and our own script averages over energy, so counts and shares are approximate.", "A shell's centre is the mean energy of the middle 80% of its filled states, over all its element's atoms, and its marks are the means around their 10% and 90% points. Its count includes its share of the bonds, so a formally empty shell has one too.", "What a shell has below the lowest energy that is counted, as in the 2s bands of N, O and F, is left out, so its count can be short.", "Energies are from the valence-band top, and states are counted down to −12 eV. A shell may have gaps between its marks, so its centre is a mean and needn't be a level. Weight in a distant band can pull a mark far out, and the centre too.", "The shares of the highest filled and the lowest empty state are means over any states that are degenerate with them. Those within 0.3 eV can differ, since a flatter band nearby can outweigh that state.", "The rest of the states lies in shells that aren't named, such as most elements' outer s, or in no orbital, as between the atoms. Most metals' empty p shells aren't projected on, so their neighbours' counts and shares take in part of that weight.", "The values leave out spin–orbit coupling.", "The remaining notes are on the crystal's structure and ground state.", "Nearly all the compounds of Fr from which the hull is built are copies of like elements' compounds, so a missing competing phase is likelier than usual.", "DFT overbinds the F₃⁻ ion. In our test of the free ion, F⁻ and F₂ bind by 1.03 eV in CCSD(T), but by 1.76 in r²SCAN and 1.24 in HSE06. So a crystal that holds it can seem more stable than it is, by about that difference for each ion. In our tests on three salts of Br₃⁻ and I₃⁻, which are measured from the solid halogens, r²SCAN and HSE06 differed by under 0.1 eV, against 0.6 to 0.7 for those of F₃⁻.", "The gap of a halide in r²SCAN is typically 25 to 35% too narrow, by our tests.", "With spin–orbit coupling a gap in r²SCAN is usually too narrow, so it needn't be nearer the real one than the gap without."], "values": {"filled_shells": {"F 2p": {"electrons_per_atom": 5.2, "centre_eV": -2.03, "lower_mark_eV": -5.2, "upper_mark_eV": -0.2}}, "shares_within_0.3_eV_of_the_valence_band_top_percent": {"F 2p": 97, "the rest": 3}, "shares_within_0.3_eV_of_the_conduction_band_bottom_percent": {"F 2p": 96, "the rest": 4}, "shares_of_the_highest_filled_state_percent": {"F 2p": 93, "the rest": 7}, "shares_of_the_lowest_empty_state_percent": {"F 2p": 95, "the rest": 5}}, "structure": {"cell": {"a": 8.201, "b": 6.027, "c": 9.396, "beta": 111.86}, "sites": [["Fr", "4e", 0.2412, 0.1571, 0.2134], ["F", "4e", -0.0062, 0.2528, 0.8733], ["F", "4e", 0.1815, 0.6582, 0.087], ["F", "4e", 0.361, 0.5645, 0.0507], ["F", "4e", 0.4595, 0.6072, 0.5064]], "relaxed_in": "r²SCAN", "starting_structure": "a guess, made by putting other elements into another crystal's structure, with its cell estimated from like compounds, by learned potentials and a fit to DFT's volumes"}, "ground_state": {"method": "r²SCAN", "program": "our DFT code", "energy_above_hull_meV_per_atom": 9, "magnetic_order": "none"}, "notes_on_the_results": {"notes": ["The remaining notes are on the crystal's structure and ground state.", "An estimate puts this formula's other structure higher. It rests on a stored DFT result in our DFT code's r²SCAN."]}, "run_times": {"this_property": ["Our DFT code, r²SCAN single point with density of states (20 atoms, 48 k-points, 504-point k-mesh for the density of states): 27 s on 16 vCPUs (AMD EPYC)."]}}